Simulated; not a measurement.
{"property": "nucleation of a metal on a surface: a small cluster, flat against heaped", "metal": "Sn", "atoms": 5, "substrate": "bare C54-TiSi₂(001)", "series": ["Sn clusters on bare C54-TiSi₂(001), by the number of atoms", "Clusters of 5 atoms on bare C54-TiSi₂(001), by the metal", "Clusters of 5 Sn atoms, by the substrate"], "slab": "The slab was cut from the bulk crystal, with 4 atomic layers. The lowest 2 are held at the bulk's places. Its cell has 96 atoms. This four-layer slab takes a slight (2×1) distortion, which is calculated and not a measured one. This clean face is only metastable. ", "method": "Plane-wave PAW DFT, with a dipole correction, a 3×3 k-mesh and 0.15 eV of Gaussian smearing, from which the energies are extrapolated to none. r²SCAN+rVV10 (cutoff 450 eV) chose the structures. RPBE (420 eV) and PBEsol (420 eV) relaxed those again wherever they give a value, with no wider search. All are on r²SCAN+rVV10's lattice. In the DFT code each final energy had a search for lower electronic states with collinear spins, which doesn't try every magnetic order. There is no spin–orbit, zero-point or thermal term, and no vibrations were calculated. The free atom is in each method's lowest state, which needn't be the real atom's.", "search": "The learned potentials PET-MAD-S v1.6.0 and PET-OMat-S v1.0.0 (with D3) and a third one relaxed 510 random, grown and altered starts, and any that split or came within 4.3 Å of its periodic image was dropped. r²SCAN+rVV10 at 450 eV on a 2×2 k-mesh shifted off Γ began to relax 25 of their low structures, and went on with 6, of which 4 had the full settings. A potential also chose some of the relaxations' steps, but every structure here ends on DFT's own forces (at most 0.06 eV/Å, or 0.08 in the other relaxed methods).", "definitions": "A cluster is heaped if an atom sits on top of others, or stands over 1.2 Å above one and clearly further from the slab, so an upright one counts. Any other is called flat, and can be tilted, puckered or even three-dimensional. Either may be a saddle. One under which a bond of the slab has parted counts apart, as reacted. Reactions, alloying and defects weren't searched for. But for their difference, the energies are of the lower of flat and heaped, and a positive binding is a gain.", "known_errors": "This method missed our own marks against measurements. In r²SCAN+rVV10, dimers' binding on metals had a median error of 47% (0.09 eV; always guessing the measured median gives 34%), too strong in 6 of 14, with the right sign in 10 of 11 changes over 0.1 eV. Lone atoms' binding, nearly all on metals, had a median error of 26% (0.53 eV; always guessing the measured median gives 15%), too strong in 21 of 26, with the right sign in 48 of 62 changes over 0.1 eV. Whether the flat cluster of six is the lower gave the observed wetting in 50 of 59 pairs, and wrongly said 'wets' in 9 and 'does not wet' in 0, while guessing that metals alone are wetted gets 50. No nitride, silica or passivated face was among these. A search of twice the effort from another seed, on 25 random pairs of this sort, ended over 0.1 eV lower for 8 of 129 structures and as much higher for 1 (by at most 1.2 eV, or 11% of that one's binding against free atoms). It found 6 forms that the first hadn't, and missed 3. With a denser mesh (and a metal one layer thicker) or a wider sheet, the binding per atom of 12 clusters of four against free atoms moved by at most 0.09 eV (2%). Heaped less flat moved by at most 0.11 eV (10% of its mean size), but for one case whose new search missed the lowest heap, by 2.0 eV.", "doubts": ["Some of these results are doubtful; see the notes after them."], "energies_eV": {"heaped less flat, for the whole cluster (positive if flat is lower)": {"r²SCAN+rVV10": 1.4, "RPBE": 1.06, "PBEsol": 1.31}, "binding per atom, against lone adatoms": {"r²SCAN+rVV10": -0.13, "RPBE": -0.08, "PBEsol": -0.05}, "binding of the last atom, against a lone adatom": {"r²SCAN+rVV10": -0.12, "RPBE": 0.0, "PBEsol": -0.01}, "binding per atom, against free atoms": {"r²SCAN+rVV10": 3.98, "RPBE": 3.24, "PBEsol": 4.14}, "binding against two clusters, of 3 and 2 atoms": {"r²SCAN+rVV10": -0.06, "RPBE": 0.0, "PBEsol": 0.02}}, "agreement_on_the_sign": {"heaped less flat, for the whole cluster (positive if flat is lower)": "all 3 methods agree", "binding per atom, against lone adatoms": "all 3 methods agree"}, "reacted_over_the_lowest_intact_in_r²SCAN+rVV10_eV": -0.17, "structures_in_r²SCAN+rVV10": {"surface_cell_ang": [[12.55, 0.0], [-1.76, 12.49]], "flat": {"shape": "planar", "raised_atoms": 0, "distances_between_neighbours_ang": [2.98, 3.2, 3.21, 3.32], "each_atom's_nearest_in_the_slab_ang": ["Si 2.61, Si 2.62", "Si 2.89, Ti 2.90, Si 2.99", "Si 2.62, Si 2.72, Ti 3.01", "Si 2.60, Si 2.71", "Si 2.62, Si 2.63"], "heights_over_the_clean_slab's_highest_atom_but_H_ang": [2.09, 2.44, 2.11, 2.14, 2.05], "largest_move_of_a_slab_atom_but_H_ang": 0.42, "bader_charge_e": -0.19, "atoms'_Hirshfeld_moments_muB": [0.0, 0.0, 0.0, 0.0, 0.0], "moment_of_the_cell_muB": 0.0, "work_function_eV": 4.29, "binding_within_the_cluster_lifted_off_and_frozen_eV": 7.27, "binding_of_that_frozen_cluster_to_the_slab_eV": 12.63, "distance_to_its_periodic_image_ang": 6.2, "atoms_from_its_middle_ang": ["Sn -1.80 -3.76 -0.08", "Sn -0.04 -1.10 0.28", "Sn 1.03 1.90 -0.06", "Sn 3.88 2.77 -0.02", "Sn -3.07 0.19 -0.12"], "nearest_slab_atoms_ang": ["Si 5.13 2.24 -2.24", "Si -0.25 -3.99 -2.18", "Si -2.05 1.30 -2.26", "Si 0.32 0.55 -2.19", "Si -3.36 -3.45 -2.15", "Si -4.23 -1.02 -2.15", "Si 2.27 3.02 -2.20", "Si 1.33 -1.92 -2.13", "Ti -1.47 -1.41 -2.22", "Ti -0.42 3.37 -2.25", "Ti 4.17 4.89 -2.24", "Ti -4.77 1.75 -2.23", "Ti -2.25 -6.01 -2.20", "Ti 3.12 0.28 -2.18"]}, "heaped": {"shape": "three-dimensional", "raised_atoms": 1, "distances_between_neighbours_ang": [2.88, 2.93, 2.94, 3.0, 3.23, 3.47], "each_atom's_nearest_in_the_slab_ang": ["Ti 2.75, Si 3.02, Si 3.06", "Si 2.67, Si 2.73, Ti 2.98", "Ti 3.92", "Si 2.70, Si 2.72, Ti 3.09", "Si 2.61, Si 2.65, Ti 2.94"], "heights_over_the_clean_slab's_highest_atom_but_H_ang": [2.44, 2.18, 3.84, 2.21, 2.05], "largest_move_of_a_slab_atom_but_H_ang": 0.27, "bader_charge_e": -0.43, "atoms'_Hirshfeld_moments_muB": [0.0, 0.0, 0.0, 0.0, 0.0], "moment_of_the_cell_muB": 0.0, "work_function_eV": 4.22, "binding_within_the_cluster_lifted_off_and_frozen_eV": 9.6, "binding_of_that_frozen_cluster_to_the_slab_eV": 8.91, "distance_to_its_periodic_image_ang": 6.1, "atoms_from_its_middle_ang": ["Sn -0.57 0.93 -0.11", "Sn -0.23 -2.28 -0.36", "Sn 1.48 -0.65 1.30", "Sn -3.55 0.80 -0.34", "Sn 2.87 1.20 -0.49"], "nearest_slab_atoms_ang": ["Si 4.35 0.56 -2.54", "Si 1.22 1.14 -2.57", "Si -0.47 -0.81 -2.58", "Si -3.00 -0.53 -2.62", "Si -3.99 2.37 -2.51", "Si 0.58 -3.62 -2.59", "Ti -1.41 1.71 -2.60", "Ti 3.25 3.25 -2.57", "Ti -2.11 -3.01 -2.55", "Ti -5.60 0.13 -2.55", "Ti 2.25 -1.39 -2.47"]}, "reacted": {"shape": "planar", "distances_between_neighbours_ang": [3.15, 3.19, 3.24, 3.26], "each_atom's_nearest_in_the_slab_ang": ["Ti 2.88, Si 2.97, Si 2.99", "Si 2.62, Si 2.62", "Si 2.61, Si 2.61", "Si 2.60, Si 2.64", "Si 2.61, Si 2.62"], "heights_over_the_clean_slab's_highest_atom_but_H_ang": [2.47, 2.12, 2.05, 2.11, 2.05], "slab_bonds_parted": {"Si–Si": 2}, "largest_move_of_a_slab_atom_but_H_ang": 0.36, "bader_charge_e": -0.31, "atoms'_Hirshfeld_moments_muB": [0.0, 0.0, 0.0, 0.0, 0.0], "moment_of_the_cell_muB": 0.0, "work_function_eV": 4.35, "distance_to_its_periodic_image_ang": 7.1, "atoms_from_its_middle_ang": ["Sn 0.02 0.01 0.31", "Sn -1.56 -2.80 -0.04", "Sn -2.97 1.23 -0.11", "Sn 2.91 -1.18 -0.05", "Sn 1.61 2.74 -0.11"], "nearest_slab_atoms_ang": ["Si 4.28 -1.32 -2.26", "Si 2.71 3.76 -2.24", "Si -1.88 2.36 -2.20", "Si -3.99 0.01 -2.19", "Si -3.06 -2.54 -2.17", "Si -0.11 -2.98 -2.22", "Si 0.48 1.57 -2.17", "Si 1.36 -0.97 -2.17", "Ti -1.28 -0.46 -2.22", "Ti -4.66 2.72 -2.23", "Ti -0.09 4.31 -2.19", "Ti 3.32 1.14 -2.18", "Ti -1.96 -5.08 -2.18", "Ti 2.54 -3.45 -2.20"]}}, "lone_adatom": {"binding_against_the_free_atom_eV": {"r²SCAN+rVV10": 4.11, "RPBE": 3.32, "PBEsol": 4.2}, "in_r²SCAN+rVV10": {"each_atom's_nearest_in_the_slab_ang": ["Si 2.59, Si 2.59"], "heights_over_the_clean_slab's_highest_atom_but_H_ang": [2.07], "largest_move_of_a_slab_atom_but_H_ang": 0.22, "bader_charge_e": -0.18, "atoms'_Hirshfeld_moments_muB": [0.0], "moment_of_the_cell_muB": 0.0, "work_function_eV": 4.07}}, "free_atom's_unpaired_electrons": {"r²SCAN+rVV10": 2.0, "RPBE": 2.0, "PBEsol": 2.0}, "clean_slab_in_r²SCAN+rVV10": {"work_function_eV": 3.84}, "other_runs": "Those of the lone adatom, the clean slab and the other references are in this pair's record of two atoms, and each smaller cluster's in its own.", "notes_on_the_results": {"doubts": ["With 3 and 5 Sn a reacted structure lies lower in r²SCAN+rVV10, so the intact ones that the energies use are only metastable.", "The program questioned the state or energy of the free atom in PBEsol (fractionally_occupied_shell)."]}, "run_times": ["relaxations with a learned potential, and not DFT, 5 runs (101 atoms): 1 to 27 s each on one shared H100.", "search for a cluster's structures on the learned potential PET-MAD-S v1.6.0 (101 atoms): 538 s on 8 vCPUs (AMD EPYC).", "search for a cluster's structures on the learned potential PET-OMat-S v1.0.0 (101 atoms): 448 s on 8 vCPUs (AMD EPYC).", "r²SCAN+rVV10 points of a first look at a cluster, in the DFT code, 9 runs (101 atoms): 10 to 16 s each on one H100.", "r²SCAN+rVV10 points of a first look at a cluster (first steps chosen on PET-MAD-S v1.6.0, corrected to them), in the DFT code, 8 runs (101 atoms): 19 to 25 s each on one H100.", "r²SCAN+rVV10 points of a first look at a cluster (first steps chosen on PET-OMat-S v1.0.0, corrected to them), in the DFT code, 8 runs (101 atoms): 17 to 25 s each on one H100.", "r²SCAN+rVV10 points that relax a cluster (first steps chosen on PET-OMat-S v1.0.0, corrected to them), in the DFT code (101 atoms): 14 s on one H100.", "r²SCAN+rVV10 points that relax a cluster (first steps chosen on PET-MAD-S v1.6.0, corrected to them), in the DFT code, 2 runs (101 atoms): 18 to 22 s each on one H100.", "r²SCAN+rVV10 points that relax a cluster, with the search for lower states (first steps chosen on PET-OMat-S v1.0.0, corrected to them), in the DFT code (101 atoms): 66 s on one H100.", "r²SCAN+rVV10 points that relax a cluster, with the search for lower states (first steps chosen on PET-MAD-S v1.6.0, corrected to them), in the DFT code, 2 runs (101 atoms): 62 to 65 s each on one H100.", "r²SCAN+rVV10 points that relax a cluster, with the search for lower states, in the DFT code (101 atoms): 75 s on one H100.", "RPBE points that relax a cluster, with the search for lower states (first steps chosen on PET-OMat-S v1.0.0, corrected to them), in the DFT code (101 atoms): 43 s on one H100.", "PBEsol points that relax a cluster, with the search for lower states (first steps chosen on PET-OMat-S v1.0.0, corrected to them), in the DFT code (101 atoms): 30 s on one H100.", "r²SCAN+rVV10 single points of a cluster lifted off its slab, with the search for lower states, in the DFT code, 2 runs (5 atoms): 12 to 15 s each on one H100.", "RPBE points that relax a cluster, with the search for lower states (first steps chosen on PET-MAD-S v1.6.0, corrected to them), in the DFT code (101 atoms): 34 s on one H100.", "PBEsol points that relax a cluster, with the search for lower states (first steps chosen on PET-MAD-S v1.6.0, corrected to them), in the DFT code (101 atoms): 33 s on one H100."]}